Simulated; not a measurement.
{"material": "I4/mmm WSi₂(001) on Pm-3m BaSnO₃(100)", "family": "metals on semiconductors and insulators", "design": {"substrate": "BaSnO3", "film": "WSi2", "fit": 1}, "method": "One abrupt interface between two stoichiometric slabs in vacuum, at 0 K, with the film strained to the substrate. Indices are on the axes of each space group's standard setting. Each crystal was relaxed beforehand in r²SCAN+rVV10 in VASP. The learned potential PET-MAD ranked its faces and endings, and with D3 chose the arrangement, and but for magnetic metals and some other magnets set the film's thinning and inner displacements and each slab's far face, which DFT holds as they are. r²SCAN+rVV10 in our DFT code (PAW, 480 eV, dipole correction) relaxed up to 6 Å on each side of the interface, and the same atoms of each slab alone, for up to three pairs of endings. The values are those of the pair with the highest work of separation less the cost of its two cuts, which is the potential's less what the bare slabs gain in DFT. Band edges are those of the unstrained bulk crystals in HSE06, plus any spin–orbit shift from r²SCAN in VASP, lined up by the atoms' potentials in each slab's middle, and followed to the interface along any field there.", "check_against_measurements": {"summary": "The barriers were compared with published measurements on 249 pairs, whatever face was measured and with a pair's two barriers related by its measured gap, and were 0.45 eV off for electrons and 0.53 for holes (root mean square), with the largest misses on wide gaps. Their differences between two substrates under one metal beat predicting none, though for electrons only narrowly without the gaps of over 5 eV, but those between two metals on one substrate didn't: they were 0.44 eV off against 0.38, though 70% of those measured at 0.2 eV or more had the right sign. The works were compared with those of 62 pairs, mostly from liquid drops on ceramics or glass and then raised by 28% (the median by which the solid metals' calculated surface energies exceed their liquids' measured surface tensions), and were 0.76 J/m² too high on average, most of all on nitrides, SiC and diamond, and their differences were worse than predicting none (1.04 against 0.54 J/m²). The dipole is unchecked. Where two metals' barriers were calculated to differ by 0.65 eV or more, the measured difference was typically a third of that, so a ranking of metals is the calculation's, and may not hold in real contacts. The 25 electron barriers that were calculated at 0.6 eV or less, with 1.5 eV or more for holes, were 0.5 eV too low on average. About a fifth of the library was added after this comparison: most of its magnets, ordered alloys and semimetals, every crystal of over 24 atoms, and those with Pr, Nd or a noble gas. Eleven electron barriers with those metals, seven of them Cr's, were then 0.77 eV off, or 0.43 without Cr on BN, which was 2.2 eV too low. Three more were stopped unfinished.", "properties": {"electron barrier": {"bar": "missed, with an error in a change of substrate of 0.63 eV, against a bar of 0.40 and 1.31 for predicting no change", "least_change_taken_as_resolved": "0.65 eV"}, "hole barrier": {"bar": "missed, with an error in a change of substrate of 0.80 eV, against a bar of 0.40 and 1.71 for predicting no change", "least_change_taken_as_resolved": "0.8 eV"}}, "failed": {"a barrier's change between two metals on one substrate": "an error of 0.44 eV, against a bar of 0.40 and 0.38 for predicting no change", "work of separation": "an error in a change of 1.04 J/m², against a bar of 0.45 and 0.54 for predicting no change"}}, "known_limit": "Against measurements of liquid metals on crystals with a gap, this method's works of separation did worse than predicting no change. They are those of ideal, clean faces, and can be many times the measured ones, above all on diamond, SiC and nitrides.", "warnings": ["Nothing tests how far the two crystals would react in time, or whether this interface could be grown. Other faces, endings or oxygen contents can give very different values."], "caution": "Some of these results are doubtful; see the notes after them.", "substrate": {"formula": "BaSnO3", "space_group": "Pm-3m", "lattice_lengths_A": [4.123, 4.123, 4.123], "face": "(100)", "cells_in_the_ending": 1, "outer_planes_before_relaxing": "SnO₂, BaO at 2.1 Å", "on_the_relaxed_bare_face": "each element's outermost atom lies at a depth of 0.0 Å for O, 0.0 Å for Sn and 2.0 Å for Ba", "hse06_gap_eV": 2.58, "r2scan_rvv10_gap_without_spin_orbit_coupling_eV": 1.63, "spin_orbit_coupling_included": true, "bare_ionisation_energy_eV": 6.92, "bare_electron_affinity_eV": 4.34}, "film": {"formula": "WSi2", "space_group": "I4/mmm", "lattice_lengths_A": [3.204, 3.204, 7.795], "face": "(001)", "cells_in_the_ending": 1, "outer_planes_before_relaxing": "Si, W at 1.3 Å, Si at 2.6 Å", "on_the_relaxed_bare_face": "each element's outermost atom lies at a depth of 0.0 Å for Si and 1.2 Å for W", "note": "The lattice lengths are the unstrained crystal's, and the bare levels the strained film's.", "bare_work_function_eV": 4.61}, "fit": "8 cells of WSi₂(001) on 5 of BaSnO₃(100), with [1-10] along [012], in 85.0 Å² and 197 atoms; the film is strained by +1.8% and +1.8% in the plane and −0.5% along its normal", "values": {"electron_barrier_eV": -0.59, "hole_barrier_eV": 3.18, "work_of_separation_J_per_m2": 2.42, "shortest_distance_across_A": 1.65, "interface_dipole_eV": 0.86}, "standard_errors": {"electron_barrier_eV": 0.59, "hole_barrier_eV": 0.59, "interface_dipole_eV": 0.59}, "definitions": {"electron_barrier_eV": "The substrate's conduction edge less the Fermi level.", "hole_barrier_eV": "The Fermi level less the substrate's valence edge.", "work_of_separation_J_per_m2": "The energy to part the interface into two relaxed slabs, with the film still strained.", "shortest_distance_across_A": "The shortest distance between an atom of the substrate and one of the film.", "interface_dipole_eV": "How far joining raises the film's levels against the substrate's, from where a common vacuum level puts them.", "standard_errors": "Rough allowances for tied endings, a field in a slab, charge in r²SCAN's bands or a semimetal's gap on the k-mesh. They aren't statistical, and leave out the method's own error."}, "search": ["the learned potential PET-MAD, with D3's dispersion, relaxed 32 placings of 2 pairs of endings, and has a work of separation of 2.56 J/m² for this one", "BaSnO₃ ends, before relaxing and in one cell of its face, in SnO₂, BaO at 2.1 Å", "WSi₂ ends, before relaxing and in one cell of its face, in Si, W at 1.3 Å, Si at 2.6 Å"], "other_endings": ["in the same DFT with BaSnO₃ ending in BaO, SnO₂ at 2.1 Å, which ranks 1.28 J/m² behind: electron barrier −0.84 eV, hole barrier 3.42 eV, dipole +3.10 eV and work of separation 1.15 J/m², with a bare ionisation energy of 4.93 eV for BaSnO₃ and Si–O nearest across (its joined cell's furthest atom, of O, moved 1.44 Å; less sure, for charge in r²SCAN's own bands, a negative barrier, a rearranged joined cell and the start of a reaction or of mixing)"], "bonding": "shortest distance across 1.65 Å (Si–O, the film's atom first); contacts within 1.17 times their covalent radii and 0.7 Å of both atoms' shortest: Si–O 7.1 per nm² at 1.65–1.71 Å, Si–Sn 2.4 per nm² at 2.52–2.54 Å, W–Sn 1.2 per nm² at 2.96 Å", "structure": {"cell_A": [[4.123, 8.247, 0.0], [-8.247, 4.123, 0.0], [0.0, 0.0, 44.8]], "symbols": "Ba O Sn O O Ba O Sn O O Ba O Sn O O Ba O Sn O O Ba O Sn O O Ba O Sn O O Ba O Sn O O Ba O Sn O O Ba O Sn O O Ba O Sn O O Ba O Sn O O Ba O Sn O O Ba O Sn O O Ba O Sn O O Ba O Sn O O Ba O Sn O O Ba O Sn O O Ba O Sn O O Ba O Sn O O Ba O Sn O O Ba O Sn O O Ba O Sn O O Ba O Sn O O Ba O Sn O O Ba O Sn O O Si W Si Si W Si Si W Si Si W Si Si W Si Si W Si Si W Si Si W Si Si W Si Si W Si Si W Si Si W Si Si W Si Si W Si Si W Si Si W Si Si W Si Si W Si Si W Si Si W Si Si W Si Si W Si Si W Si Si W Si", "substrate_atoms": 125, "positions_from_the_learned_potential_A": [[-4.12, 4.12, 6.93], [-2.06, 6.18, 6.8], [-2.06, 6.18, 8.84], [-4.12, 6.18, 8.86], [-2.06, 4.12, 8.86], [-4.13, 4.12, 10.94], [-2.06, 6.19, 10.91], [-2.06, 6.18, 12.98], [-4.12, 6.18, 12.98], [-2.06, 4.12, 12.98], [-4.12, 4.12, 15.04], [-2.06, 6.18, 15.04], [-2.06, 6.18, 17.1], [-4.12, 6.18, 17.1], [-2.06, 4.12, 17.1], [-4.12, 4.12, 19.16], [-2.06, 6.18, 19.16], [-2.04, 6.2, 21.24], [-4.09, 6.18, 21.29], [-2.06, 4.14, 21.31], [-4.11, 4.06, 23.21], [-1.85, 6.37, 23.45], [-2.23, 5.93, 25.42], [-4.18, 6.25, 24.92], [-2.08, 4.01, 24.94], [-4.12, 8.25, 6.93], [-2.06, 10.31, 6.8], [-2.06, 10.31, 8.84], [-4.12, 10.31, 8.86], [-2.06, 8.24, 8.86], [-4.13, 8.24, 10.94], [-2.06, 10.31, 10.91], [-2.06, 10.31, 12.98], [-4.12, 10.31, 12.98], [-2.06, 8.25, 12.98], [-4.12, 8.25, 15.04], [-2.06, 10.31, 15.04], [-2.06, 10.31, 17.1], [-4.12, 10.31, 17.1], [-2.06, 8.25, 17.1], [-4.12, 8.25, 19.16], [-2.06, 10.31, 19.16], [-2.07, 10.32, 21.15], [-4.1, 10.31, 21.29], [-2.09, 8.29, 21.35], [-4.08, 8.28, 23.29], [-2.15, 10.48, 23.87], [-2.23, 10.52, 25.88], [-4.02, 11.58, 26.1], [-3.18, 8.68, 26.09], [-4.12, 12.37, 6.93], [-6.19, 6.18, 6.8], [-6.19, 6.18, 8.84], [0.0, 2.06, 8.86], [-6.18, 4.12, 8.86], [4.12, 8.24, 10.94], [-6.19, 6.19, 10.91], [-6.18, 6.18, 12.98], [-0.0, 2.06, 12.98], [-6.18, 4.12, 12.98], [0.0, 0.0, 15.04], [-6.18, 6.18, 15.04], [-6.18, 6.18, 17.1], [-0.0, 2.06, 17.1], [-6.18, 4.12, 17.1], [0.0, 0.0, 19.16], [-6.18, 6.18, 19.16], [-6.17, 6.19, 21.18], [-0.0, 2.06, 21.25], [-6.18, 4.1, 21.28], [4.05, 8.23, 23.17], [-6.16, 6.22, 23.21], [-6.14, 6.08, 25.21], [0.15, 1.89, 24.93], [-5.58, 4.33, 26.13], [0.0, 4.12, 6.93], [2.06, 6.18, 6.8], [2.06, 6.18, 8.84], [0.0, 6.18, 8.86], [-6.18, 8.24, 8.86], [-0.0, 4.12, 10.94], [2.06, 6.19, 10.91], [2.06, 6.18, 12.98], [0.0, 6.18, 12.98], [2.06, 4.12, 12.98], [-0.0, 4.12, 15.04], [2.06, 6.18, 15.04], [2.06, 6.18, 17.1], [0.0, 6.18, 17.1], [2.06, 4.12, 17.1], [-0.0, 4.12, 19.16], [2.06, 6.18, 19.16], [2.05, 6.17, 21.22], [-0.01, 6.2, 21.26], [-6.16, 8.25, 21.21], [0.01, 4.11, 23.23], [2.07, 6.05, 23.36], [2.21, 6.35, 25.51], [0.05, 6.43, 26.0], [1.83, 3.67, 26.15], [0.0, 8.25, 6.93], [-2.06, 2.06, 6.8], [-2.06, 2.06, 8.84], [0.0, 10.31, 8.86], [2.06, 8.24, 8.86], [-0.0, 8.24, 10.94], [-2.06, 2.06, 10.91], [-2.06, 2.06, 12.98], [-4.12, 2.06, 12.98], [2.06, 8.25, 12.98], [-0.0, 8.25, 15.04], [-2.06, 2.06, 15.04], [-2.06, 2.06, 17.1], [-4.12, 2.06, 17.1], [2.06, 8.25, 17.1], [-0.0, 8.25, 19.16], [-2.06, 2.06, 19.16], [-2.07, 2.05, 21.22], [-0.05, 10.29, 21.3], [2.05, 8.23, 21.25], [-0.01, 8.31, 23.38], [-2.18, 2.02, 23.27], [-1.82, 2.01, 25.36], [-0.27, 9.82, 26.1], [1.94, 8.3, 25.04], [-0.33, 9.68, 38.0], [-2.39, 10.71, 36.77], [-0.33, 9.68, 35.51], [-2.39, 10.71, 34.21], [-0.33, 9.68, 32.94], [-2.39, 10.7, 31.64], [-0.31, 9.67, 30.34], [-2.35, 10.68, 29.06], [-0.21, 9.64, 27.77], [-2.39, 5.55, 38.0], [-4.45, 6.59, 36.77], [-2.39, 5.55, 35.51], [-4.45, 6.59, 34.21], [-2.39, 5.56, 32.94], [-4.46, 6.6, 31.64], [-2.4, 5.56, 30.38], [-4.47, 6.6, 29.1], [-2.41, 5.6, 27.9], [0.7, 6.58, 38.0], [-1.36, 7.62, 36.77], [0.7, 6.58, 35.51], [-1.36, 7.62, 34.21], [0.7, 6.59, 32.94], [-1.36, 7.62, 31.65], [0.7, 6.58, 30.31], [-1.38, 7.64, 29.16], [0.32, 6.55, 27.66], [3.79, 7.61, 38.0], [1.73, 8.65, 36.77], [3.79, 7.62, 35.51], [1.73, 8.65, 34.21], [3.79, 7.62, 32.94], [1.73, 8.63, 31.63], [-4.43, 11.73, 30.32], [1.75, 8.61, 29.07], [-4.3, 11.79, 27.75], [-1.36, 2.46, 38.0], [-3.42, 3.49, 36.77], [-1.36, 2.46, 35.51], [-3.42, 3.49, 34.21], [-1.36, 2.46, 32.94], [-3.42, 3.49, 31.65], [-1.36, 2.44, 30.35], [-3.41, 3.5, 29.13], [-1.37, 2.44, 27.83], [1.73, 3.49, 38.0], [-0.33, 4.52, 36.77], [1.73, 3.49, 35.51], [-0.33, 4.52, 34.21], [1.73, 3.49, 32.94], [-0.33, 4.53, 31.64], [1.73, 3.51, 30.34], [-0.36, 4.51, 29.12], [1.7, 3.56, 27.8], [-3.42, 8.65, 38.0], [2.76, 5.55, 36.77], [-3.42, 8.65, 35.51], [2.76, 5.56, 34.21], [-3.42, 8.65, 32.94], [2.76, 5.56, 31.62], [-3.45, 8.67, 30.33], [2.75, 5.58, 29.04], [-3.41, 8.57, 27.74], [-5.48, 4.52, 38.0], [0.7, 1.43, 36.77], [-5.48, 4.52, 35.51], [0.7, 1.43, 34.21], [-5.48, 4.53, 32.94], [0.7, 1.43, 31.64], [-5.48, 4.52, 30.36], [0.71, 1.44, 29.1], [-5.47, 4.49, 27.84]], "relaxed_positions_A": [[-4.12, 4.12, 6.93], [-2.06, 6.18, 6.8], [-2.06, 6.18, 8.84], [-4.12, 6.18, 8.86], [-2.06, 4.12, 8.86], [-4.13, 4.12, 10.94], [-2.06, 6.19, 10.91], [-2.06, 6.18, 12.98], [-4.12, 6.18, 12.98], [-2.06, 4.12, 12.98], [-4.12, 4.12, 15.04], [-2.06, 6.18, 15.04], [-2.06, 6.18, 17.1], [-4.12, 6.18, 17.1], [-2.06, 4.12, 17.1], [-4.12, 4.12, 19.16], [-2.06, 6.18, 19.16], [-2.05, 6.2, 21.27], [-4.09, 6.17, 21.26], [-2.07, 4.13, 21.28], [-4.14, 4.03, 23.25], [-1.85, 6.36, 23.44], [-2.29, 5.92, 25.42], [-4.2, 6.23, 24.84], [-2.1, 3.99, 24.92], [-4.12, 8.25, 6.93], [-2.06, 10.31, 6.8], [-2.06, 10.31, 8.84], [-4.12, 10.31, 8.86], [-2.06, 8.24, 8.86], [-4.13, 8.24, 10.94], [-2.06, 10.31, 10.91], [-2.06, 10.31, 12.98], [-4.12, 10.31, 12.98], [-2.06, 8.25, 12.98], [-4.12, 8.25, 15.04], [-2.06, 10.31, 15.04], [-2.06, 10.31, 17.1], [-4.12, 10.31, 17.1], [-2.06, 8.25, 17.1], [-4.12, 8.25, 19.16], [-2.06, 10.31, 19.16], [-2.08, 10.31, 21.17], [-4.1, 10.31, 21.26], [-2.11, 8.28, 21.33], [-4.08, 8.31, 23.33], [-2.16, 10.48, 23.97], [-2.21, 10.5, 26.01], [-4.01, 11.68, 26.14], [-3.16, 8.59, 26.09], [-4.12, 12.37, 6.93], [-6.19, 6.18, 6.8], [-6.19, 6.18, 8.84], [0.0, 2.06, 8.86], [-6.18, 4.12, 8.86], [4.12, 8.24, 10.94], [-6.19, 6.19, 10.91], [-6.18, 6.18, 12.98], [0.0, 2.06, 12.98], [-6.18, 4.12, 12.98], [0.0, 0.0, 15.04], [-6.18, 6.18, 15.04], [-6.18, 6.18, 17.1], [0.0, 2.06, 17.1], [-6.18, 4.12, 17.1], [0.0, 0.0, 19.16], [-6.18, 6.18, 19.16], [-6.17, 6.2, 21.2], [-0.0, 2.06, 21.22], [-6.18, 4.1, 21.25], [4.05, 8.22, 23.2], [-6.17, 6.23, 23.21], [-6.16, 6.08, 25.22], [0.14, 1.92, 24.87], [-5.55, 4.38, 26.15], [0.0, 4.12, 6.93], [2.06, 6.18, 6.8], [2.06, 6.18, 8.84], [0.0, 6.18, 8.86], [-6.18, 8.24, 8.86], [-0.0, 4.12, 10.94], [2.06, 6.19, 10.91], [2.06, 6.18, 12.98], [0.0, 6.18, 12.98], [2.06, 4.12, 12.98], [0.0, 4.12, 15.04], [2.06, 6.18, 15.04], [2.06, 6.18, 17.1], [0.0, 6.18, 17.1], [2.06, 4.12, 17.1], [0.0, 4.12, 19.16], [2.06, 6.18, 19.16], [2.03, 6.17, 21.23], [-0.03, 6.19, 21.2], [-6.16, 8.24, 21.15], [-0.01, 4.11, 23.26], [2.03, 6.05, 23.28], [2.28, 6.34, 25.49], [0.19, 6.46, 26.05], [1.82, 3.66, 26.17], [0.0, 8.25, 6.93], [-2.06, 2.06, 6.8], [-2.06, 2.06, 8.84], [0.0, 10.31, 8.86], [2.06, 8.24, 8.86], [-0.0, 8.24, 10.94], [-2.06, 2.06, 10.91], [-2.06, 2.06, 12.98], [-4.12, 2.06, 12.98], [2.06, 8.25, 12.98], [0.0, 8.25, 15.04], [-2.06, 2.06, 15.04], [-2.06, 2.06, 17.1], [-4.12, 2.06, 17.1], [2.06, 8.25, 17.1], [0.0, 8.25, 19.16], [-2.06, 2.06, 19.16], [-2.07, 2.05, 21.24], [-0.05, 10.29, 21.26], [2.05, 8.23, 21.2], [-0.02, 8.3, 23.44], [-2.2, 2.02, 23.26], [-1.84, 1.99, 25.39], [-0.11, 9.83, 26.1], [2.0, 8.28, 24.94], [-0.3, 9.67, 38.0], [-2.36, 10.7, 36.77], [-0.3, 9.67, 35.51], [-2.36, 10.7, 34.22], [-0.3, 9.67, 32.94], [-2.35, 10.69, 31.66], [-0.28, 9.67, 30.34], [-2.29, 10.66, 28.96], [-0.11, 9.64, 27.77], [-2.36, 5.55, 38.0], [-4.42, 6.58, 36.77], [-2.36, 5.55, 35.51], [-4.42, 6.58, 34.22], [-2.36, 5.55, 32.94], [-4.43, 6.59, 31.66], [-2.38, 5.58, 30.39], [-4.48, 6.58, 29.09], [-2.37, 5.66, 27.93], [0.73, 6.58, 38.0], [-1.33, 7.61, 36.77], [0.73, 6.58, 35.51], [-1.33, 7.61, 34.22], [0.73, 6.58, 32.94], [-1.33, 7.62, 31.68], [0.71, 6.56, 30.33], [-1.36, 7.63, 29.17], [0.36, 6.57, 27.71], [3.83, 7.61, 38.0], [1.76, 8.64, 36.77], [3.83, 7.61, 35.51], [1.76, 8.64, 34.22], [3.82, 7.61, 32.94], [1.76, 8.63, 31.66], [-4.35, 11.73, 30.33], [1.78, 8.56, 29.08], [-4.28, 11.83, 27.78], [-1.33, 2.45, 38.0], [-3.39, 3.49, 36.77], [-1.33, 2.45, 35.51], [-3.39, 3.49, 34.22], [-1.33, 2.46, 32.94], [-3.38, 3.48, 31.67], [-1.32, 2.4, 30.35], [-3.35, 3.52, 29.13], [-1.36, 2.35, 27.86], [1.76, 3.48, 38.0], [-0.3, 4.52, 36.77], [1.76, 3.48, 35.51], [-0.3, 4.52, 34.22], [1.76, 3.49, 32.94], [-0.31, 4.52, 31.67], [1.75, 3.54, 30.35], [-0.34, 4.48, 29.1], [1.72, 3.61, 27.82], [-3.39, 8.64, 38.0], [2.79, 5.55, 36.77], [-3.39, 8.64, 35.51], [2.79, 5.55, 34.22], [-3.39, 8.64, 32.94], [2.79, 5.56, 31.65], [-3.43, 8.68, 30.33], [2.77, 5.61, 29.04], [-3.39, 8.51, 27.75], [-5.45, 4.51, 38.0], [0.73, 1.42, 36.77], [-5.45, 4.52, 35.51], [0.73, 1.42, 34.22], [-5.45, 4.52, 32.94], [0.74, 1.43, 31.66], [-5.44, 4.48, 30.36], [0.77, 1.45, 29.1], [-5.37, 4.49, 27.85]], "largest_force_eV_per_A": 0.056}, "notes_on_the_results": {"warnings": ["The Fermi level has reached r²SCAN's own conduction band, whose carriers hold it back, so the barriers are less sure. The edges are read just behind the relaxed atoms.", "A negative barrier's size isn't reliable, since the edges were corrected after the charge had settled, and the k-mesh misses the band's extremum. It means that there is little or no barrier, and that the other is about the gap.", "The joined cell has rearranged, moving an atom of O in BaSnO₃ by 1.6 Å, and another search could end elsewhere.", "The crystals have begun to react or mix, and the values include that. These atoms have lost at least half of their shortest bonds to their own crystal, and are bonded to the other: 2 O of BaSnO₃ (from Sn to Si)."]}, "run_times": ["structure search with the learned potential PET-MAD and D3 (197 atoms): 490 s on 16 vCPUs (AMD EPYC).", "r²SCAN+rVV10 potentials and edges of a bulk crystal in our DFT code (5 atoms): 8 s on 16 vCPUs (AMD EPYC).", "HSE06 band edges of a bulk crystal in our DFT code (5 atoms): 6 s on 16 vCPUs (AMD EPYC).", "r²SCAN+rVV10 relaxation of a slab in our DFT code, 5 runs (72 to 197 atoms): 44 to 542 s each on 16 vCPUs (AMD EPYC).", "r²SCAN+rVV10 single point of a slab in our DFT code, 2 runs (197 atoms): 229 to 307 s each on 60 vCPUs (AMD EPYC, Intel Xeon).", "r²SCAN+rVV10 single point of a slab in our DFT code, 3 runs (72 to 125 atoms): 65 to 208 s each on 16 vCPUs (AMD EPYC)."]}